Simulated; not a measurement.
{"property": "energy of slip along a plane", "host": "W", "host_structure": "A15", "slip": "slip by [1 0 0] on (0 0 1)", "series": ["The slip by [1 0 0] on (0 0 1) in A15 crystals", "Slip in A15 W"], "definition": "It's the generalised stacking-fault energy: the excess over the perfect crystal, for each unit of area, as the crystal above a plane slips on that below. Its highest value is the unstable fault energy, and isn't a dislocation's Peierls barrier. On the straight path the atoms and the cell relax only along the normal. Its second half mirrors its first. On the free path they also relax sideways, at right angles to the vector. No atom relaxes along the vector, and the plane keeps its smallest cell, so a lower route may exist. This slip was chosen for its wide gap and short vector, and needn't be one that the crystal uses. Where the plane has unlike gaps between its layers of atoms, the curve is for one of them, which the structure shows.", "method": "r²SCAN, with plane waves and PAW, in a leaning periodic cell of 32 atoms with no vacuum, and one slip plane in its 20 Å. The learned potential PET-MAD mapped 187 shifts, up to 1.8 Å to either side of the straight path. Its lowest route gave the free path's starts. The plane waves faded out smoothly about a cutoff of 330 eV, with Gaussian smearing of 0.2 eV, and energies are taken to zero width. It was relaxed on 7×7×2 (generalised) k-points, and its energy is on 11×11×2 (generalised). The DFT code's search for lower electronic states ran on each final structure, on the coarser mesh, and included magnetic ones. PBEsol, RPBE and LDA repeated the highest points as single points on r²SCAN's structures, at 330, 330 and 330 eV. The structures were scaled by 0.996 for PBEsol, 1.009 for RPBE and 0.990 for LDA, which brings the pure host to that functional's own volume. There is no spin–orbit coupling, and no vibration or temperature. Neighbours are listed out to 3.08 Å, or to 1.22 times the nearest one's distance if that is more.", "known_errors": "The energy of slip hasn't been checked against measurements. Cells half as long again moved six curves' tops by 0.3% on average. A search on a wider grid, with about four times the points, found no lower unbroken path for any of 20 curves drawn at random.", "geometry_r2SCAN": {"vector_in_the_printed_cells_ang": [-5.054, 0.0, 0.0], "its_length_ang": 5.054, "gap_between_the_atomic_planes_ang": 1.264}, "straight_path": {"highest_energy_mJ_per_m2": {"r2SCAN": 3643, "PBEsol": 3581, "RPBE": 3325, "LDA": 3577}, "agreement": "The methods agree on the sign. They span 318, or 9% of their mean size.", "its_share_of_the_vector": 0.5, "steepest_slope_r2SCAN_GPa": 29.97, "curve_r2SCAN": {"share_of_the_vector": [0.062, 0.125, 0.188, 0.25, 0.312, 0.375, 0.438, 0.5], "energy_mJ_per_m2": [331, 1195, 1864, 2194, 2652, 3183, 3538, 3643], "restoring_stress_GPa": [20.36, 29.38, 12.05, 11.67, 16.87, 15.21, 7.14, 0.0], "expansion_along_the_normal_ang": [0.01, 0.04, 0.1, 0.15, 0.2, 0.27, 0.35, 0.37], "shortest_distance_across_the_plane_ang": ["W–W 2.55", "W–W 2.63", "W–W 2.64", "W–W 2.57", "W–W 2.51", "W–W 2.50", "W–W 2.52", "W–W 2.52"]}, "at_the_highest_point_r2SCAN": {"on_the_coarser_mesh_mJ_per_m2": 3635, "nearest_inequivalent_atoms": [{"element": "W", "height_ang": -1.9, "neighbours_ang": "1 W at 2.650, 2 W at 2.801, 4 W at 2.938, 2 W at 2.972, 4 W at 3.200", "bader_charge_e": 0.3}, {"element": "W", "height_ang": -1.09, "neighbours_ang": "3 W at 2.526, 1 W at 2.688, 2 W at 2.853, 2 W at 2.920, 2 W at 2.938", "bader_charge_e": -0.12}, {"element": "W", "height_ang": -0.69, "neighbours_ang": "2 W at 2.801, 4 W at 2.853, 2 W at 2.931, 2 W at 2.989", "bader_charge_e": -0.05}, {"element": "W", "height_ang": 1.09, "neighbours_ang": "1 W at 2.362, 2 W at 2.523, 2 W at 2.690, 4 W at 2.954", "bader_charge_e": -0.3}, {"element": "W", "height_ang": 1.95, "neighbours_ang": "2 W at 2.527, 2 W at 2.826, 1 W at 2.887, 1 W at 2.931, 2 W at 2.954", "bader_charge_e": 0.02}, {"element": "W", "height_ang": 2.01, "neighbours_ang": "2 W at 2.690, 6 W at 2.827, 2 W at 2.909", "bader_charge_e": 0.01}], "cell_ang": [[5.054, 0.0, 0.0], [0.0, 5.054, 0.0], [-2.527, 0.0, 20.59]], "atoms_ang": ["W 0.000 2.527 0.817", "W 2.527 2.527 2.049", "W 3.791 0.000 2.051", "W 1.264 0.000 2.051", "W 0.000 2.527 3.360", "W 0.000 0.000 4.570", "W 2.527 3.791 4.564", "W 2.527 1.264 4.564", "W 0.000 2.527 5.931", "W 2.527 2.527 7.016", "W 3.791 0.000 7.079", "W 1.264 0.000 7.079", "W 0.000 2.527 8.581", "W 0.000 0.000 9.788", "W 2.527 3.791 9.388", "W 2.527 1.264 9.388", "W 2.527 2.527 11.572", "W 0.000 2.527 12.493", "W 1.264 0.000 12.433", "W -1.264 0.000 12.433", "W 2.527 2.527 13.934", "W 2.527 0.000 15.029", "W 0.000 3.791 15.023", "W 0.000 1.264 15.023", "W 2.527 2.527 16.392", "W 0.000 2.527 17.586", "W 1.264 0.000 17.574", "W -1.264 0.000 17.574", "W 2.527 2.527 18.898", "W 2.527 0.000 20.116", "W 0.000 3.791 20.111", "W 0.000 1.264 20.111"]}}, "free_path": "It leapt 1.0 Å sideways between two points, past a ridge that wasn't calculated, so it gives no barrier.", "perfect_crystal_r2SCAN": {"space_group": "Pm-3n (223)", "unstrained_cell_to_which_the_indices_refer": {"a_ang": 5.054, "b_ang": 5.054, "c_ang": 5.054, "alpha": 90.0, "beta": 90.0, "gamma": 90.0}, "bulk_modulus_at_fixed_shape_and_sites_GPa": 313, "atoms": [{"element": "W", "neighbours_ang": "2 W at 2.527, 4 W at 2.825", "bader_charge_e": 0.08}, {"element": "W", "neighbours_ang": "12 W at 2.825", "bader_charge_e": -0.25}]}, "run_times": ["r²SCAN relaxation of the perfect crystal, in the DFT code (8 atoms): 26 s on 8 vCPUs (AMD EPYC).", "a search of paths of slip on the learned potential PET-MAD (24 atoms): 43 s on 16 vCPUs (Intel Xeon).", "r²SCAN single points of the perfect crystal, in the DFT code (32 atoms): 278 s on 8 vCPUs (AMD EPYC).", "r²SCAN relaxations and single points along a slip, in the DFT code, 25 runs (32 atoms): 199 to 2,041 s each on 16 vCPUs (AMD EPYC, Intel Xeon).", "PBEsol search for the perfect crystal's volume, in the DFT code (8 atoms): 17 s on 8 vCPUs (AMD EPYC).", "PBEsol single points on r²SCAN's structures, in the DFT code (32 atoms): 557 s on 16 vCPUs (AMD EPYC).", "RPBE search for the perfect crystal's volume, in the DFT code (8 atoms): 18 s on 8 vCPUs (AMD EPYC).", "RPBE single points on r²SCAN's structures, in the DFT code (32 atoms): 305 s on 16 vCPUs (AMD EPYC).", "LDA search for the perfect crystal's volume, in the DFT code (8 atoms): 17 s on 8 vCPUs (AMD EPYC).", "LDA single points on r²SCAN's structures, in the DFT code (32 atoms): 150 s on 16 vCPUs (AMD EPYC)."]}